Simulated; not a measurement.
{"material": "I4₁/amd In₂S₃(001) on Pnma Cs₂S(100)", "family": "junctions of semiconductors and insulators", "design": {"substrate": "Cs2S", "film": "In2S3", "fit": 1}, "method": "One abrupt interface between two stoichiometric slabs in vacuum, at 0 K, with the film strained to the substrate. Indices are on the axes of each space group's standard setting. Each crystal was relaxed beforehand in r²SCAN+rVV10 in VASP. The learned potential PET-MAD ranked its faces and endings, and with D3 chose the arrangement, and but for magnetic metals and some other magnets set the film's thinning and inner displacements and each slab's far face, which DFT holds as they are. r²SCAN+rVV10 in our DFT code (PAW, 480 eV, dipole correction) relaxed up to 6 Å on each side of the interface, and the same atoms of each slab alone, for up to three pairs of endings. The values are those of the pair with the highest work of separation less the cost of its two cuts, which is the potential's less what the bare slabs gain in DFT. Band edges are those of the unstrained bulk crystals in HSE06, plus any spin–orbit shift from r²SCAN in VASP, lined up by the atoms' potentials in each slab's middle, and followed to the interface along any field there.", "check_against_measurements": {"summary": "The valence offsets were compared with published measurements on 103 pairs, whatever face was measured, and the conduction offsets on 40, many of them derived from measured gaps. They were 0.91 and 0.93 eV off (root mean square). Half of the valence offsets were within 0.38 eV, but 19 missed by over 1 eV, and the worst by 3.9 eV. Sorted afterwards, those with a face that is said to be made neutral by a partly filled plane, or with a warning of a field, did no better than predicting no change, and those with a gap of over 6 eV were about 1.2 eV off. The work and the dipole are unchecked. About a fifth of the library was added after this comparison: most of its magnets, ordered alloys and semimetals, every crystal of over 24 atoms, and those with Pr, Nd or a noble gas.", "properties": {"valence offset": {"bar": "missed, with a mean error in a change of 0.92 eV, against a bar of 0.35 and 1.76 for predicting no change", "least_change_taken_as_resolved": "0.95 eV"}, "conduction offset": {"bar": "missed, with a mean error in a change of 0.70 eV, against a bar of 0.35 and 1.42 for predicting no change", "least_change_taken_as_resolved": "0.95 eV"}}}, "known_limit": "Our DFT code often warns that a k-mesh, which is shifted off Γ, lacks the crystal's symmetry. For 107 bulk crystals with that warning, the HSE06 gaps were within 0.1 eV of VASP's. Its effect on the slabs is untested.", "warnings": ["Only those faces of In₂S₃ that have small cells were tried, so it may have one of lower energy.", "Nothing tests how far the two crystals would react in time, or whether this interface could be grown. Other faces, endings or oxygen contents can give very different values."], "caution": "Some of these results are doubtful; see the notes after them.", "substrate": {"formula": "Cs2S", "space_group": "Pnma", "lattice_lengths_A": [8.469, 5.354, 10.415], "face": "(100)", "cells_in_the_ending": 1, "outer_planes_before_relaxing": "Cs, Cs at 1.0 Å, S₂ at 1.9 Å, Cs at 2.8 Å", "on_the_relaxed_bare_face": "each element's outermost atom lies at a depth of 0.0 Å for Cs and 1.3 Å for S", "hse06_gap_eV": 3.22, "r2scan_rvv10_gap_without_spin_orbit_coupling_eV": 2.75, "spin_orbit_coupling_included": true, "bare_ionisation_energy_eV": 2.93, "bare_electron_affinity_eV": -0.29}, "film": {"formula": "In2S3", "space_group": "I4_1/amd", "lattice_lengths_A": [7.643, 7.643, 32.488], "face": "(001)", "cells_in_the_ending": 1, "outer_planes_before_relaxing": "In₂S₄, In at 1.3 Å, In₂S₄ at 2.8 Å", "on_the_relaxed_bare_face": "each element's outermost atom lies at a depth of 0.0 Å for S and 0.6 Å for In", "note": "The lattice lengths are the unstrained crystal's, and the bare levels the strained film's.", "hse06_gap_eV": 1.93, "r2scan_rvv10_gap_without_spin_orbit_coupling_eV": 1.45, "spin_orbit_coupling_included": true, "bare_ionisation_energy_eV": 6.75, "bare_electron_affinity_eV": 4.82}, "fit": "2 cells of In₂S₃(001) on 2 of Cs₂S(100), with [110] along [001], in 111.5 Å² and 180 atoms; the film is strained by −0.9% and −3.6% in the plane and +3.0% along its normal", "values": {"valence_offset_eV": -1.8, "conduction_offset_eV": -3.09, "work_of_separation_J_per_m2": 0.5, "shortest_distance_across_A": 2.43, "interface_dipole_eV": 2.02, "alignment": "staggered (type II), with the lower conduction edge in In₂S₃ and the higher valence edge in Cs₂S"}, "standard_errors": {"valence_offset_eV": 0.2, "conduction_offset_eV": 0.2, "interface_dipole_eV": 0.2}, "definitions": {"valence_offset_eV": "The film's valence edge less the substrate's.", "conduction_offset_eV": "The film's conduction edge less the substrate's.", "work_of_separation_J_per_m2": "The energy to part the interface into two relaxed slabs, with the film still strained.", "shortest_distance_across_A": "The shortest distance between an atom of the substrate and one of the film.", "interface_dipole_eV": "How far joining raises the film's levels against the substrate's, from where a common vacuum level puts them.", "standard_errors": "Rough allowances for tied endings, a field in a slab, charge in r²SCAN's bands or a semimetal's gap on the k-mesh. They aren't statistical, and leave out the method's own error."}, "search": ["the learned potential PET-MAD, with D3's dispersion, relaxed 32 placings of 2 pairs of endings, and has a work of separation of 0.48 J/m² for this one", "Cs₂S ends, before relaxing and in one cell of its face, in Cs, Cs at 1.0 Å, S₂ at 1.9 Å, Cs at 2.8 Å", "In₂S₃ ends, before relaxing and in one cell of its face, in In₂S₄, In at 1.3 Å, In₂S₄ at 2.8 Å"], "other_endings": ["in the same DFT with Cs₂S ending in Cs, Cs at 1.5 Å, S₂ at 2.3 Å, which ranks 0.26 J/m² behind: valence offset −1.98 eV, conduction offset −3.27 eV, dipole +2.05 eV and work of separation 0.27 J/m², with a bare ionisation energy of 2.72 eV for Cs₂S and S–Cs nearest across (its joined cell's furthest atom, of Cs, moved 1.72 Å; less sure, for charge in r²SCAN's own bands, states deep in a bare slab's gap, a rearranged joined cell and a rearranged bare slab)"], "bonding": "shortest distance across 2.43 Å (In–S, the film's atom first); contacts within 1.17 times their covalent radii and 0.7 Å of both atoms' shortest: In–S 0.9 per nm² at 2.43 Å, S–Cs 10.8 per nm² at 3.50–4.03 Å, In–Cs 1.8 per nm² at 3.64–3.85 Å", "structure": {"cell_A": [[0.0, 10.415, 0.0], [-10.708, 0.0, 0.0], [0.0, 0.0, 60.48]], "symbols": "Cs Cs S S Cs Cs Cs Cs S S Cs Cs Cs Cs S S Cs Cs Cs Cs S S Cs Cs Cs Cs S S Cs Cs Cs Cs S S Cs Cs Cs Cs S S Cs Cs Cs Cs S S Cs Cs Cs Cs S S Cs Cs Cs Cs S S Cs Cs S S In In S S In S S In In S S In S S In In S S S S In In S S In S S In In S S In S S In In S S S S In In S S In S S In In S S In S S In In S S S S In In S S In S S In In S S In S S In In S S S S In In S S In S S In In S S In S S In In S S S S In In S S In S S In In S S In S S In In S S", "substrate_atoms": 60, "positions_from_the_learned_potential_A": [[-4.01, 7.26, 7.32], [-4.02, 1.04, 7.65], [-4.01, 4.09, 8.97], [-1.35, 9.22, 8.72], [-1.34, 5.87, 9.86], [-1.34, 1.85, 10.67], [-4.01, 8.66, 11.21], [-4.01, 4.43, 12.39], [-4.02, 1.16, 13.12], [-1.34, 6.37, 13.25], [-1.34, 9.66, 14.05], [-1.34, 3.38, 15.08], [-4.02, 7.03, 15.52], [-4.02, 0.76, 16.56], [-4.02, 4.05, 17.35], [-1.34, 9.26, 17.49], [-1.34, 5.97, 18.28], [-1.34, 1.82, 19.32], [-4.02, 8.59, 19.76], [-4.02, 4.45, 20.79], [-4.02, 1.16, 21.59], [-1.34, 6.37, 21.72], [-1.35, 9.61, 22.56], [-1.38, 3.51, 23.84], [-4.12, 7.1, 24.49], [-4.05, 0.75, 25.18], [-4.02, 4.07, 26.31], [-1.41, 9.23, 25.85], [-1.24, 6.06, 27.08], [-1.37, 1.48, 28.06], [-9.36, 7.26, 7.32], [-9.37, 1.04, 7.65], [-9.37, 4.09, 8.97], [-6.7, 9.22, 8.72], [-6.69, 5.87, 9.86], [-6.69, 1.85, 10.67], [-9.37, 8.66, 11.21], [-9.37, 4.43, 12.39], [-9.37, 1.16, 13.12], [-6.69, 6.37, 13.25], [-6.69, 9.66, 14.05], [-6.69, 3.38, 15.08], [-9.37, 7.03, 15.52], [-9.37, 0.76, 16.56], [-9.37, 4.05, 17.35], [-6.69, 9.26, 17.49], [-6.69, 5.97, 18.28], [-6.69, 1.82, 19.32], [-9.37, 8.59, 19.76], [-9.37, 4.45, 20.79], [-9.37, 1.16, 21.59], [-6.69, 6.37, 21.72], [-6.68, 9.65, 22.53], [-6.67, 3.54, 23.71], [-9.26, 7.14, 24.32], [-9.45, 0.72, 25.09], [-9.32, 4.1, 25.85], [-6.74, 9.33, 25.84], [-6.63, 6.6, 27.81], [-6.82, 2.43, 27.42], [-6.17, 4.21, 53.16], [-3.77, 1.81, 53.16], [-3.63, 4.3, 52.55], [-6.32, 1.71, 52.55], [-6.39, 9.57, 52.63], [-8.91, 1.65, 52.63], [-7.65, 5.62, 51.74], [-3.56, 4.33, 50.01], [-6.39, 1.69, 50.01], [-6.25, 9.46, 50.05], [-9.05, 1.76, 50.05], [-3.64, 9.57, 50.01], [-0.95, 1.66, 50.01], [-4.97, 3.01, 48.53], [-6.28, 9.52, 47.47], [-9.02, 1.7, 47.47], [-9.1, 4.23, 47.3], [-6.2, 7.0, 47.29], [-6.43, 4.39, 47.1], [-3.52, 1.63, 47.1], [-3.51, 9.6, 44.64], [-1.08, 1.63, 44.63], [-6.21, 4.22, 44.44], [-3.74, 1.8, 44.44], [-3.67, 4.32, 44.27], [-6.28, 1.7, 44.27], [-10.33, 3.01, 43.21], [-6.28, 4.32, 41.75], [-3.67, 1.7, 41.76], [-3.63, 4.31, 41.69], [-6.31, 1.71, 41.69], [-0.99, 4.3, 41.62], [-3.6, 6.92, 41.62], [-7.65, 5.62, 40.17], [-3.6, 4.31, 39.11], [-6.35, 1.71, 39.11], [-6.42, 9.61, 38.93], [-8.88, 1.62, 38.93], [-9.1, 4.23, 38.74], [-6.19, 7.0, 38.74], [-0.84, 4.23, 36.27], [-3.75, 7.0, 36.27], [-3.52, 9.61, 36.08], [-1.07, 1.62, 36.07], [-6.34, 4.31, 35.9], [-3.6, 1.71, 35.9], [-7.68, 0.38, 34.92], [-8.96, 4.27, 33.35], [-6.33, 6.95, 33.33], [-6.33, 4.36, 33.35], [-3.57, 1.68, 33.34], [-3.69, 4.31, 33.28], [-6.24, 1.71, 33.41], [-10.31, 3.02, 31.68], [-6.27, 4.2, 30.71], [-3.74, 1.73, 30.72], [-3.7, 4.29, 30.7], [-6.32, 1.63, 30.92], [-6.45, 9.59, 30.18], [-8.88, 1.59, 30.21], [-0.82, 9.41, 53.16], [-9.13, 7.02, 53.16], [-8.98, 9.51, 52.55], [-0.97, 6.92, 52.55], [-1.04, 4.36, 52.63], [-3.56, 6.86, 52.63], [-2.3, 0.41, 51.74], [-8.91, 9.54, 50.01], [-1.03, 6.89, 50.01], [-0.9, 4.26, 50.05], [-3.69, 6.96, 50.05], [-8.99, 4.36, 50.01], [-6.31, 6.86, 50.01], [-10.33, 8.22, 48.53], [-0.93, 4.31, 47.47], [-3.67, 6.91, 47.47], [-3.75, 9.43, 47.3], [-0.85, 1.79, 47.29], [-1.08, 9.6, 47.1], [-8.87, 6.84, 47.1], [-8.87, 4.39, 44.64], [-6.43, 6.84, 44.63], [-0.85, 9.43, 44.44], [-9.09, 7.01, 44.44], [-9.02, 9.52, 44.27], [-0.92, 6.91, 44.27], [-4.97, 8.22, 43.21], [-0.93, 9.53, 41.75], [-9.02, 6.91, 41.76], [-8.99, 9.52, 41.69], [-0.96, 6.92, 41.69], [-6.34, 9.51, 41.62], [-8.96, 1.72, 41.62], [-2.3, 0.41, 40.17], [-8.95, 9.52, 39.11], [-0.99, 6.92, 39.11], [-1.06, 4.4, 38.93], [-3.53, 6.82, 38.93], [-3.75, 9.44, 38.74], [-0.84, 1.79, 38.74], [-6.2, 9.44, 36.27], [-9.11, 1.79, 36.27], [-8.88, 4.4, 36.08], [-6.42, 6.83, 36.07], [-0.99, 9.52, 35.9], [-8.96, 6.92, 35.9], [-2.33, 5.58, 34.9], [-3.62, 9.49, 33.34], [-0.96, 1.75, 33.35], [-1.0, 9.56, 33.35], [-8.95, 6.87, 33.34], [-9.05, 9.5, 33.33], [-0.9, 6.92, 33.37], [-4.96, 8.23, 31.66], [-0.89, 9.46, 30.73], [-9.11, 6.93, 30.7], [-9.01, 9.48, 30.79], [-1.0, 6.91, 30.86], [-1.1, 4.39, 30.24], [-3.53, 6.82, 30.16]], "relaxed_positions_A": [[-4.01, 7.26, 7.32], [-4.02, 1.04, 7.65], [-4.01, 4.09, 8.97], [-1.35, 9.22, 8.72], [-1.34, 5.87, 9.86], [-1.34, 1.85, 10.67], [-4.01, 8.66, 11.21], [-4.01, 4.43, 12.39], [-4.02, 1.16, 13.12], [-1.34, 6.37, 13.25], [-1.34, 9.66, 14.05], [-1.34, 3.38, 15.08], [-4.02, 7.03, 15.52], [-4.02, 0.76, 16.56], [-4.02, 4.05, 17.35], [-1.34, 9.26, 17.49], [-1.34, 5.97, 18.28], [-1.34, 1.82, 19.32], [-4.02, 8.59, 19.76], [-4.02, 4.45, 20.79], [-4.02, 1.16, 21.59], [-1.34, 6.37, 21.72], [-1.36, 9.61, 22.43], [-1.14, 3.39, 23.53], [-4.09, 7.16, 24.43], [-4.01, 0.83, 25.24], [-3.9, 3.99, 27.37], [-1.47, 9.21, 25.77], [-0.95, 6.14, 27.1], [-1.3, 1.32, 28.09], [-9.36, 7.26, 7.32], [-9.37, 1.04, 7.65], [-9.37, 4.09, 8.97], [-6.7, 9.22, 8.72], [-6.69, 5.87, 9.86], [-6.69, 1.85, 10.67], [-9.37, 8.66, 11.21], [-9.37, 4.43, 12.39], [-9.37, 1.16, 13.12], [-6.69, 6.37, 13.25], [-6.69, 9.66, 14.05], [-6.69, 3.38, 15.08], [-9.37, 7.03, 15.52], [-9.37, 0.76, 16.56], [-9.37, 4.05, 17.35], [-6.69, 9.26, 17.49], [-6.69, 5.97, 18.28], [-6.69, 1.82, 19.32], [-9.37, 8.59, 19.76], [-9.37, 4.45, 20.79], [-9.37, 1.16, 21.59], [-6.69, 6.37, 21.72], [-6.67, 9.65, 22.41], [-6.85, 3.32, 23.4], [-9.23, 7.11, 24.11], [-9.48, 0.6, 25.02], [-9.26, 4.06, 25.7], [-6.68, 9.37, 25.75], [-6.74, 6.68, 27.81], [-7.02, 2.26, 27.37], [-6.17, 4.2, 53.1], [-3.77, 1.81, 53.11], [-3.62, 4.3, 52.49], [-6.32, 1.71, 52.49], [-6.39, 9.57, 52.57], [-8.9, 1.65, 52.57], [-7.65, 5.61, 51.69], [-3.55, 4.32, 49.95], [-6.38, 1.68, 49.95], [-6.25, 9.46, 50.0], [-9.04, 1.75, 50.0], [-3.63, 9.56, 49.95], [-0.95, 1.65, 49.95], [-4.97, 3.01, 48.47], [-6.27, 9.52, 47.41], [-9.02, 1.7, 47.41], [-9.1, 4.22, 47.24], [-6.2, 7.0, 47.24], [-6.43, 4.38, 47.04], [-3.51, 1.62, 47.05], [-3.51, 9.59, 44.58], [-1.07, 1.63, 44.58], [-6.2, 4.22, 44.38], [-3.74, 1.79, 44.38], [-3.66, 4.31, 44.21], [-6.27, 1.7, 44.21], [-10.32, 3.01, 43.15], [-6.28, 4.32, 41.7], [-3.66, 1.69, 41.7], [-3.63, 4.31, 41.63], [-6.31, 1.7, 41.63], [-0.99, 4.3, 41.56], [-3.6, 6.92, 41.56], [-7.64, 5.61, 40.11], [-3.59, 4.3, 39.05], [-6.34, 1.71, 39.05], [-6.41, 9.6, 38.88], [-8.88, 1.61, 38.88], [-9.1, 4.23, 38.68], [-6.19, 6.99, 38.68], [-0.84, 4.23, 36.21], [-3.75, 6.99, 36.22], [-3.52, 9.6, 36.02], [-1.06, 1.62, 36.02], [-6.34, 4.3, 35.85], [-3.6, 1.71, 35.84], [-7.67, 0.38, 34.83], [-8.91, 4.24, 33.31], [-6.33, 6.96, 33.29], [-6.23, 4.38, 33.24], [-3.53, 1.78, 33.24], [-3.65, 4.35, 33.05], [-6.23, 1.72, 33.37], [-10.32, 3.05, 31.64], [-6.34, 4.14, 30.63], [-3.78, 1.67, 30.67], [-3.87, 4.13, 29.79], [-6.33, 1.59, 30.88], [-6.5, 9.55, 30.18], [-8.92, 1.53, 30.22], [-0.82, 9.41, 53.1], [-9.12, 7.01, 53.11], [-8.98, 9.51, 52.49], [-0.96, 6.92, 52.49], [-1.03, 4.36, 52.57], [-3.55, 6.86, 52.57], [-2.29, 0.4, 51.69], [-8.91, 9.53, 49.95], [-1.03, 6.89, 49.95], [-0.89, 4.25, 50.0], [-3.69, 6.96, 50.0], [-8.99, 4.35, 49.95], [-6.3, 6.86, 49.95], [-10.32, 8.21, 48.47], [-0.92, 4.31, 47.41], [-3.66, 6.91, 47.41], [-3.74, 9.43, 47.24], [-0.84, 1.79, 47.24], [-1.07, 9.59, 47.04], [-8.87, 6.83, 47.05], [-8.86, 4.39, 44.58], [-6.42, 6.83, 44.58], [-0.85, 9.42, 44.38], [-9.09, 7.0, 44.38], [-9.02, 9.52, 44.21], [-0.92, 6.91, 44.21], [-4.97, 8.21, 43.15], [-0.92, 9.52, 41.7], [-9.02, 6.9, 41.7], [-8.98, 9.51, 41.63], [-0.96, 6.91, 41.63], [-6.34, 9.5, 41.56], [-8.95, 1.71, 41.56], [-2.29, 0.4, 40.11], [-8.95, 9.51, 39.05], [-0.99, 6.91, 39.05], [-1.06, 4.4, 38.88], [-3.52, 6.82, 38.88], [-3.75, 9.44, 38.68], [-0.83, 1.78, 38.68], [-6.19, 9.43, 36.21], [-9.1, 1.78, 36.22], [-8.87, 4.39, 36.02], [-6.42, 6.82, 36.02], [-0.99, 9.51, 35.85], [-8.95, 6.91, 35.84], [-2.43, 5.47, 34.81], [-3.64, 9.53, 33.31], [-0.94, 1.73, 33.32], [-1.04, 9.53, 33.29], [-8.96, 6.83, 33.27], [-9.07, 9.47, 33.31], [-0.92, 6.88, 33.39], [-4.92, 8.2, 31.61], [-0.92, 9.38, 30.73], [-9.16, 6.9, 30.68], [-9.05, 9.44, 30.78], [-1.1, 6.8, 30.89], [-1.09, 4.35, 30.17], [-3.56, 6.81, 30.1]], "largest_force_eV_per_A": 0.025}, "notes_on_the_results": {"warnings": ["In r²SCAN's narrower gaps the two crystals' bands overlap, so charge that passes between them may make the offsets too small.", "The joined cell has rearranged, moving an atom of S in Cs₂S by 1.6 Å, and another search could end elsewhere."]}, "run_times": ["structure search with the learned potential PET-MAD and D3 (180 atoms): 526 s on 16 vCPUs (AMD EPYC).", "r²SCAN+rVV10 potentials and edges of a bulk crystal in our DFT code, 2 runs (12 to 40 atoms): 11 to 16 s each on 16 vCPUs (AMD EPYC).", "HSE06 band edges of a bulk crystal in our DFT code (12 atoms): 7 s on 16 vCPUs (AMD EPYC).", "HSE06 band edges of a bulk crystal in our DFT code (40 atoms): 16 s on 60 vCPUs (AMD EPYC).", "r²SCAN+rVV10 relaxation of a slab in our DFT code, 5 runs (60 to 180 atoms): 40 to 2,475 s each on 16 vCPUs (AMD EPYC, Intel Xeon).", "r²SCAN+rVV10 single point of a slab in our DFT code, 5 runs (60 to 180 atoms): 39 to 156 s each on 16 vCPUs (AMD EPYC, Intel Xeon)."]}